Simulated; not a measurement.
{"material": "R-3c LaAlO₃(10-14) on F-43m GaP(110)", "family": "junctions of semiconductors and insulators", "design": {"substrate": "GaP", "film": "LaAlO3", "fit": 1}, "method": "One abrupt interface between two stoichiometric slabs in vacuum, at 0 K, with the film strained to the substrate. Indices are on the axes of each space group's standard setting. Each crystal was relaxed beforehand in r²SCAN+rVV10 in VASP. The learned potential PET-MAD ranked its faces and endings, and with D3 chose the arrangement, and but for magnetic metals and some other magnets set the film's thinning and inner displacements and each slab's far face, which DFT holds as they are. r²SCAN+rVV10 in our DFT code (PAW, 480 eV, dipole correction) relaxed up to 6 Å on each side of the interface, and the same atoms of each slab alone, for up to three pairs of endings. The values are those of the pair with the highest work of separation less the cost of its two cuts, which is the potential's less what the bare slabs gain in DFT. Band edges are those of the unstrained bulk crystals in HSE06, plus any spin–orbit shift from r²SCAN in VASP, lined up by the atoms' potentials in each slab's middle, and followed to the interface along any field there.", "check_against_measurements": {"summary": "The valence offsets were compared with published measurements on 103 pairs, whatever face was measured, and the conduction offsets on 40, many of them derived from measured gaps. They were 0.91 and 0.93 eV off (root mean square). Half of the valence offsets were within 0.38 eV, but 19 missed by over 1 eV, and the worst by 3.9 eV. Sorted afterwards, those with a face that is said to be made neutral by a partly filled plane, or with a warning of a field, did no better than predicting no change, and those with a gap of over 6 eV were about 1.2 eV off. The work and the dipole are unchecked. About a fifth of the library was added after this comparison: most of its magnets, ordered alloys and semimetals, every crystal of over 24 atoms, and those with Pr, Nd or a noble gas.", "properties": {"valence offset": {"bar": "missed, with a mean error in a change of 0.92 eV, against a bar of 0.35 and 1.76 for predicting no change", "least_change_taken_as_resolved": "0.95 eV"}, "conduction offset": {"bar": "missed, with a mean error in a change of 0.70 eV, against a bar of 0.35 and 1.42 for predicting no change", "least_change_taken_as_resolved": "0.95 eV"}}}, "known_limit": "Our DFT code often warns that a k-mesh, which is shifted off Γ, lacks the crystal's symmetry. For 107 bulk crystals with that warning, the HSE06 gaps were within 0.1 eV of VASP's. Its effect on the slabs is untested.", "warnings": ["Nothing tests how far the two crystals would react in time, or whether this interface could be grown. Other faces, endings or oxygen contents can give very different values."], "caution": "Some of these results are doubtful; see the notes after them.", "substrate": {"formula": "GaP", "space_group": "F-43m", "lattice_lengths_A": [5.434, 5.434, 5.434], "face": "(110)", "cells_in_the_ending": 1, "outer_planes_before_relaxing": "GaP, GaP at 1.9 Å", "on_the_relaxed_bare_face": "each element's outermost atom lies at a depth of 0.0 Å for P and 0.6 Å for Ga", "hse06_gap_eV": 2.21, "r2scan_rvv10_gap_without_spin_orbit_coupling_eV": 1.79, "spin_orbit_coupling_included": true, "bare_ionisation_energy_eV": 5.75, "bare_electron_affinity_eV": 3.53}, "film": {"formula": "LaAlO3", "space_group": "R-3c", "lattice_lengths_A": [5.35, 5.35, 13.066], "face": "(10-14)", "cells_in_the_ending": 1, "outer_planes_before_relaxing": "O₂, La₂Al₂O₂ at 1.4 Å, O₄ at 2.7 Å (the cut goes through a plane of O₄, and leaves it partly filled, with O₂)", "on_the_relaxed_bare_face": "each element's outermost atom lies at a depth of 0.0 Å for O, 0.9 Å for La and 1.1 Å for Al", "note": "The lattice lengths are the unstrained crystal's, and the bare levels the strained film's.", "hse06_gap_eV": 5.24, "r2scan_rvv10_gap_without_spin_orbit_coupling_eV": 4.34, "spin_orbit_coupling_included": true, "bare_ionisation_energy_eV": 7.36, "bare_electron_affinity_eV": 2.12}, "fit": "1 cell of LaAlO₃(10-14) on 2 of GaP(110), with [1-210] along [001], in 41.8 Å² and 110 atoms; the film is strained by +1.7% and +1.6% in the plane and −0.6% along its normal", "values": {"valence_offset_eV": -3.46, "conduction_offset_eV": -0.43, "work_of_separation_J_per_m2": 1.62, "shortest_distance_across_A": 1.95, "interface_dipole_eV": -1.85, "alignment": "staggered (type II), with the lower conduction edge in LaAlO₃ and the higher valence edge in GaP"}, "standard_errors": {}, "definitions": {"valence_offset_eV": "The film's valence edge less the substrate's.", "conduction_offset_eV": "The film's conduction edge less the substrate's.", "work_of_separation_J_per_m2": "The energy to part the interface into two relaxed slabs, with the film still strained.", "shortest_distance_across_A": "The shortest distance between an atom of the substrate and one of the film.", "interface_dipole_eV": "How far joining raises the film's levels against the substrate's, from where a common vacuum level puts them."}, "search": ["the learned potential PET-MAD, with D3's dispersion, relaxed 32 placings of 3 pairs of endings, and has a work of separation of 1.67 J/m² for this one", "GaP ends, before relaxing and in one cell of its face, in GaP, GaP at 1.9 Å", "LaAlO₃ ends, before relaxing and in one cell of its face, in O₂, La₂Al₂O₂ at 1.4 Å, O₄ at 2.7 Å (the cut goes through a plane of O₄, and leaves it partly filled, with O₂)"], "other_endings": ["in the same DFT with LaAlO₃ ending in O₂, La₂Al₂O₂ at 1.3 Å, O₄ at 2.6 Å (the cut goes through a plane of O₄, and leaves it partly filled, with O₂), which ranks 0.62 J/m² behind: valence offset −2.72 eV, conduction offset +0.31 eV, dipole −1.02 eV and work of separation 0.81 J/m², with a bare ionisation energy of 7.45 eV for LaAlO₃ and O–Ga nearest across (its joined cell's furthest atom, of Ga, moved 0.59 Å)", "in the same DFT with LaAlO₃ ending in another arrangement of the same planes, which ranks 0.77 J/m² behind: valence offset −2.82 eV, conduction offset +0.21 eV, dipole −0.98 eV and work of separation 0.81 J/m², with a bare ionisation energy of 7.59 eV for LaAlO₃ and O–Ga nearest across (its joined cell's furthest atom, of O, moved 0.78 Å)"], "bonding": "shortest distance across 1.95 Å (O–Ga, the film's atom first); contacts within 1.17 times their covalent radii and 0.7 Å of both atoms' shortest: O–Ga 4.8 per nm² at 1.95–1.97 Å, La–P 4.8 per nm² at 3.08 Å", "structure": {"cell_A": [[0.0, 5.434, 0.0], [-7.685, 0.0, 0.0], [0.0, 0.0, 50.4]], "symbols": "Ga P Ga P Ga P Ga P Ga P Ga P Ga P Ga P Ga P Ga P Ga P Ga P Ga P Ga P Ga P Ga P Ga P Ga P Ga P Ga P O O La La Al Al O O O O O O La La Al Al O O O O O O La La Al Al O O O O O O La La Al Al O O O O O O La La Al Al O O O O O O La La Al Al O O O O O O La La Al Al O O O O", "substrate_atoms": 40, "positions_from_the_learned_potential_A": [[-1.93, 2.34, 7.23], [-3.85, 1.2, 6.63], [-3.84, 0.0, 8.68], [-1.92, 4.08, 8.77], [-1.92, 2.7, 10.69], [-3.84, 1.34, 10.66], [-3.84, 0.0, 12.59], [-1.92, 4.08, 12.59], [-1.92, 2.72, 14.51], [-3.84, 1.36, 14.51], [-3.84, 0.0, 16.44], [-1.92, 4.08, 16.44], [-1.92, 2.72, 18.36], [-3.84, 1.36, 18.36], [-3.85, 5.43, 20.27], [-1.92, 4.07, 20.26], [-1.92, 2.72, 22.2], [-3.84, 1.37, 22.16], [-3.82, 5.35, 23.99], [-1.92, 3.96, 24.16], [-5.77, 2.34, 7.23], [-0.01, 1.2, 6.63], [-0.0, 0.0, 8.68], [-5.77, 4.08, 8.77], [-5.76, 2.7, 10.69], [-0.0, 1.34, 10.66], [0.0, 0.0, 12.59], [-5.76, 4.08, 12.59], [-5.76, 2.72, 14.51], [0.0, 1.36, 14.51], [0.0, 0.0, 16.44], [-5.76, 4.08, 16.44], [-5.76, 2.72, 18.36], [0.0, 1.36, 18.36], [-7.68, 5.43, 20.28], [-5.76, 4.06, 20.28], [-5.76, 2.73, 22.23], [-7.68, 1.37, 22.18], [-0.02, 5.35, 24.01], [-5.76, 4.0, 24.19], [-0.04, 1.34, 43.77], [-3.83, 1.32, 43.71], [-5.78, 2.27, 42.82], [-1.93, 2.32, 42.78], [-0.04, 5.29, 42.67], [-3.84, 5.26, 42.64], [-5.79, 5.12, 42.74], [-1.93, 4.93, 42.8], [-3.92, 3.64, 41.65], [-0.12, 0.97, 41.26], [-7.63, 3.72, 41.54], [-3.76, 0.88, 41.16], [-1.92, 5.09, 40.05], [-5.81, 5.08, 40.1], [-3.85, 2.41, 40.09], [-0.02, 2.39, 40.09], [-1.94, 2.55, 40.08], [-5.78, 2.29, 40.11], [-0.11, 1.04, 38.75], [-3.95, 3.89, 38.89], [-3.75, 1.19, 38.61], [-7.6, 3.75, 38.75], [-5.78, 2.4, 37.44], [-1.93, 2.4, 37.44], [-0.01, 5.12, 37.44], [-3.85, 5.12, 37.44], [-5.77, 5.27, 37.45], [-1.93, 4.97, 37.42], [-3.96, 3.67, 36.2], [-0.1, 1.13, 36.2], [-7.57, 3.85, 36.02], [-3.75, 0.95, 36.02], [-1.93, 5.12, 34.78], [-5.77, 5.12, 34.78], [-3.85, 2.4, 34.78], [-0.0, 2.4, 34.78], [-1.92, 2.55, 34.79], [-5.77, 2.25, 34.77], [-0.11, 0.95, 33.55], [-3.94, 3.85, 33.55], [-3.72, 1.14, 33.37], [-7.59, 3.67, 33.36], [-5.76, 2.4, 32.13], [-1.92, 2.4, 32.13], [-7.68, 5.12, 32.13], [-3.84, 5.12, 32.13], [-5.76, 5.27, 32.14], [-1.92, 4.97, 32.12], [-3.93, 3.76, 30.77], [-0.08, 1.16, 30.92], [-7.59, 3.88, 30.64], [-3.75, 1.03, 30.79], [-1.93, 5.13, 29.56], [-5.73, 5.14, 29.52], [-3.84, 2.38, 29.45], [-7.68, 2.39, 29.45], [-1.91, 2.53, 29.46], [-5.76, 2.29, 29.47], [-0.08, 0.88, 28.36], [-3.92, 3.57, 27.92], [-3.75, 0.98, 28.25], [-7.6, 3.47, 27.81], [-5.75, 2.18, 26.72], [-1.91, 2.24, 26.76], [-0.01, 5.11, 27.0], [-3.81, 5.14, 26.98], [-5.76, 5.19, 27.06], [-1.91, 4.95, 27.05], [-0.04, 0.93, 25.67], [-3.79, 0.92, 25.63]], "relaxed_positions_A": [[-1.93, 2.34, 7.23], [-3.85, 1.2, 6.63], [-3.84, 0.0, 8.68], [-1.92, 4.08, 8.77], [-1.92, 2.7, 10.69], [-3.84, 1.34, 10.66], [-3.84, 0.0, 12.59], [-1.92, 4.08, 12.59], [-1.92, 2.72, 14.51], [-3.84, 1.36, 14.51], [-3.84, 0.0, 16.44], [-1.92, 4.08, 16.44], [-1.92, 2.72, 18.36], [-3.84, 1.36, 18.36], [-3.85, 5.43, 20.27], [-1.92, 4.08, 20.28], [-1.92, 2.74, 22.22], [-3.84, 1.38, 22.18], [-3.82, 5.37, 24.01], [-1.92, 3.97, 24.2], [-5.77, 2.34, 7.23], [-0.01, 1.2, 6.63], [-0.0, 0.0, 8.68], [-5.77, 4.08, 8.77], [-5.76, 2.7, 10.69], [-0.0, 1.34, 10.66], [0.0, 0.0, 12.59], [-5.76, 4.08, 12.59], [-5.76, 2.72, 14.51], [0.0, 1.36, 14.51], [0.0, 0.0, 16.44], [-5.76, 4.08, 16.44], [-5.76, 2.72, 18.36], [0.0, 1.36, 18.36], [-7.68, 5.43, 20.28], [-5.76, 4.07, 20.29], [-5.77, 2.74, 22.24], [-7.69, 1.37, 22.2], [-0.02, 5.37, 24.03], [-5.76, 4.0, 24.22], [-0.04, 1.34, 43.8], [-3.84, 1.31, 43.74], [-5.79, 2.26, 42.85], [-1.94, 2.31, 42.81], [-0.04, 5.28, 42.7], [-3.84, 5.26, 42.67], [-5.79, 5.12, 42.77], [-1.93, 4.92, 42.83], [-3.92, 3.63, 41.68], [-0.12, 0.96, 41.29], [-7.64, 3.71, 41.57], [-3.77, 0.87, 41.19], [-1.92, 5.08, 40.08], [-5.81, 5.08, 40.13], [-3.86, 2.4, 40.12], [-0.02, 2.39, 40.12], [-1.94, 2.55, 40.11], [-5.78, 2.29, 40.13], [-0.12, 1.03, 38.78], [-3.96, 3.88, 38.92], [-3.76, 1.19, 38.64], [-7.6, 3.74, 38.78], [-5.78, 2.4, 37.46], [-1.94, 2.4, 37.46], [-0.01, 5.11, 37.46], [-3.86, 5.11, 37.46], [-5.77, 5.26, 37.47], [-1.94, 4.96, 37.45], [-3.97, 3.66, 36.23], [-0.1, 1.13, 36.23], [-7.58, 3.85, 36.05], [-3.76, 0.95, 36.05], [-1.93, 5.11, 34.81], [-5.77, 5.11, 34.81], [-3.85, 2.4, 34.81], [-0.01, 2.4, 34.81], [-1.92, 2.55, 34.82], [-5.77, 2.24, 34.8], [-0.12, 0.94, 33.58], [-3.94, 3.84, 33.57], [-3.73, 1.13, 33.4], [-7.59, 3.66, 33.39], [-5.77, 2.4, 32.16], [-1.92, 2.4, 32.16], [-7.68, 5.11, 32.16], [-3.84, 5.11, 32.16], [-5.76, 5.26, 32.17], [-1.92, 4.96, 32.14], [-3.94, 3.75, 30.81], [-0.09, 1.17, 30.97], [-7.58, 3.89, 30.68], [-3.75, 1.03, 30.83], [-1.93, 5.11, 29.56], [-5.73, 5.12, 29.53], [-3.84, 2.37, 29.48], [-7.68, 2.38, 29.48], [-1.91, 2.54, 29.5], [-5.76, 2.28, 29.52], [-0.08, 0.87, 28.4], [-3.93, 3.57, 27.95], [-3.74, 0.97, 28.29], [-7.59, 3.48, 27.85], [-5.75, 2.2, 26.71], [-1.91, 2.25, 26.76], [-0.01, 5.13, 27.03], [-3.82, 5.15, 27.01], [-5.76, 5.2, 27.08], [-1.91, 4.95, 27.07], [-0.04, 0.96, 25.71], [-3.79, 0.96, 25.67]], "largest_force_eV_per_A": 0.027}, "notes_on_the_results": {"warnings": ["LaAlO₃'s bare levels, and so the dipole, are those of its partly filled plane, and may be far from a real surface's. So may the line-up, where the crystals hardly bond."]}, "run_times": ["structure search with the learned potential PET-MAD and D3 (110 atoms): 338 s on 16 vCPUs (AMD EPYC).", "r²SCAN+rVV10 potentials and edges of a bulk crystal in our DFT code, 2 runs (2 to 10 atoms): 3 to 9 s each on 16 vCPUs (AMD EPYC, Intel Xeon).", "HSE06 band edges of a bulk crystal in our DFT code, 2 runs (2 to 10 atoms): 6 to 8 s each on 16 vCPUs (AMD EPYC, Intel Xeon).", "r²SCAN+rVV10 relaxation of a slab in our DFT code, 7 runs (40 to 110 atoms): 24 to 258 s each on 16 vCPUs (AMD EPYC).", "r²SCAN+rVV10 single point of a slab in our DFT code, 7 runs (40 to 110 atoms): 35 to 136 s each on 16 vCPUs (AMD EPYC)."]}